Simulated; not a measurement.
{"formula": "Fr2SeO3", "space_group": "P-3m1", "property": "relaxed structure and formation energy", "method": {"name": "r²SCAN+rVV10", "program": "dft", "known_error": "On compounds with a large volume per atom in our tests, it missed measured formation enthalpies by 0.06 eV per atom and volumes by 1.7% on average."}, "notes": ["The values with spin–orbit coupling rest on a further run, with no atom moved. All the others leave it out.", "The hull is built from a list of measured and predicted phases of these elements, in the same method. Most of those were relaxed by a learned potential and then loosely by DFT, which in a few left the potential's cell as it was.", "A label such as Fr1 counts that element's sites, in the structure's order.", "Nearly all the compounds of Fr from which the hull is built are copies of like elements' compounds, so a missing competing phase is likelier than usual.", "Francium has no stable isotope, so this crystal is radioactive.", "The gap in r²SCAN+rVV10 is typically 20 to 30% too narrow, by our tests."], "structure": {"cell": {"a": 6.684, "c": 7.971}, "sites": [["Fr", "1a", 0, 0, 0], ["Fr", "1b", 0, 0, 0.5], ["Fr", "2d", "1/3", "2/3", 0.1569], ["O", "6i", 0.2008, 0.7992, 0.7701], ["Se", "2d", "1/3", "2/3", 0.6793]], "relaxed_in": "r²SCAN+rVV10", "before_relaxation": {"source": "a guess, made by putting other elements into another crystal's structure, with its cell estimated from like compounds, by learned potentials and a fit to DFT's volumes", "space_group": "P-3m1", "cell": {"a": 6.809, "c": 8.116}, "sites": [["Fr", "1a", 0, 0, 0], ["Fr", "1b", 0, 0, 0.5], ["Fr", "2d", "1/3", "2/3", 0.1569], ["O", "6i", 0.1995, 0.8005, 0.7739], ["Se", "2d", "1/3", "2/3", 0.6824]]}}, "values": {"formation_energy_eV_per_atom": -1.581, "energy_above_hull_meV_per_atom": 0, "band_gap_eV": 4.4, "gap_is_direct": false, "least_direct_gap_eV": 4.51, "density_g_per_cm3": 6.17, "volume_Å3_per_atom": 25.7, "magnetic_order": "none", "formation_energy_with_spin_orbit_eV_per_atom": -1.581, "band_gap_with_spin_orbit_eV": 4.37, "least_direct_gap_with_spin_orbit_eV": 4.48, "dimensions_of_bonding": 3, "is_polar": false, "nearest_neighbours_Å": {"O–Se": 1.7, "Fr–O": 2.96}, "neighbours": {"Fr1": "6 O at 2.96 Å [FrO₆ octahedron, angles 86 to 94°]", "Fr2": "6 O at 3.17 Å [FrO₆ octahedron, angles 79 to 101°]", "Fr3": "9 O (6 at 3.42 and 3 at 3.44 Å), 5 Se (1 at 3.81, 3 at 4.07 and 1 at 4.16 Å) and 3 Fr at 4.06 Å", "O": "1 Se at 1.70 Å and 5 Fr at 2.96 to 3.44 Å", "Se": "3 O at 1.70 Å and 8 Fr at 3.81 to 4.16 Å"}, "shortest_distances_of_other_pairs_Å": {"Fr–Fr": 3.99}, "lowest_mixture_of_other_formulas": [{"formula": "Fr2SeO4", "space_group": "Pnma", "share_of_atoms": 0.875, "formation_energy_eV_per_atom": -1.572, "structure_is_by_analogy": true}, {"formula": "Fr2Se", "space_group": "Pnma", "share_of_atoms": 0.125, "formation_energy_eV_per_atom": -1.234, "structure_is_by_analogy": true}], "energy_above_that_mixture_meV_per_atom": -51}, "notes_on_the_results": {"notes": ["DFT reaches this structure both by itself and after a learned potential has taken the relaxation's first steps. No distortion of lower symmetry was looked for, except any that an order of spins or orbitals brings, so the crystal may be unstable against one.", "The formation energy is relative to bcc Fr (a calculated form, as the solid has never been made), O₂ molecules and trigonal Se.", "Another structure of this formula, one built by analogy with a form of Na₂SeO₃, in space group Pnma, lies 4 meV per atom below the crystal, which counts as a tie, and has nearly the same volume.", "The relaxed crystal is itself among the listed phases, one built by analogy with a form of Cs₂TeO₃.", "No moments survive from a start with parallel spins.", "The band gap is indirect, from L to K. The least direct gap lies at a point near k = (0.39, 0, 0.36). Here k is in the reciprocal axes of the conventional cell."]}, "run_times": {"relaxation_and_ground_state": ["The learned potential PET-MAD, first guess at the structure, which DFT may not use (12 atoms): 13 s on 4 vCPUs (AMD EPYC).", "r²SCAN+rVV10 single point, 4 runs (12 atoms): from 25 s (18 k-points) to 83 s (36 k-points, spin-polarised) on 4 vCPUs (Intel Xeon), summing to 4.0 min.", "r²SCAN+rVV10 relaxation, 3 runs (12 atoms): from 40 s (36 k-points, 2 steps) to 2.4 min (36 k-points, 7 steps) on 4 vCPUs (Intel Xeon), summing to 4.8 min.", "r²SCAN+rVV10 single point with band energies (12 atoms, 36 k-points, bands at 40 k-points): 7 s on 16 vCPUs (AMD EPYC).", "r²SCAN+rVV10 single point with band energies (12 atoms, 36 k-points, bands at 31 k-points): 70 s on 4 vCPUs (Intel Xeon).", "r²SCAN+rVV10+SOC single point with band energies (12 atoms, 18 k-points, bands at 11 k-points): 62 s on 16 vCPUs (Intel Xeon).", "Together these used 59 vCPU-minutes."]}}